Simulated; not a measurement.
{"series": "O replaced by 2 F (7/3 for each (1×1) cell), on bare (-111) faces of the class: oxide", "what_changes": "the material, and with it the slab's cell and thickness", "about": "These values are gathered from the members' own records, and the series may have further members that aren't given here. A pair of members is compared in the methods that have both. The methods disagree on it if two put it in opposite orders, each by more than any stated margin, and it's otherwise too close to tell if one is within that margin. Signs are counted likewise. A percentage is null where the mean size is within the margin. Agreement between methods doesn't show that they're right.", "quantities": [{"quantity": "the mean energy of O(surface) + 2 HF(g) → 2 F(surface) + H₂O(g), in eV", "methods_and_checks": ["r²SCAN+rVV10, on the lowest structures that a search on learned potentials and DFT's relaxations found. A mean or a change counts from the starting surface. RPBE, rev-vdW-DF2 and HSE06 are single points on the r²SCAN+rVV10 structures and lattice, and of those only rev-vdW-DF2 has dispersion. The cell keeps the untreated lattice, so a modified layer can be strained. Energies have no zero-point, thermal or spin–orbit terms, and none is a barrier. These values haven't been checked against measurements."], "members": [{"member": "bare monoclinic HfO₂(-111), at 5.3 per nm²", "note": "Back bonds broken in the cell, besides those of the atoms that were exchanged: 0. Added atoms that lie beneath a neighbour: 2.", "r²SCAN+rVV10": -2.07, "RPBE": -1.42, "rev-vdW-DF2": -1.77, "HSE06": -1.77}, {"member": "bare monoclinic ZrO₂(-111), at 5.3 per nm²", "note": "Back bonds broken in the cell, besides those of the atoms that were exchanged: 0. Added atoms that lie beneath a neighbour: 2.", "r²SCAN+rVV10": -2.06, "RPBE": -1.47, "rev-vdW-DF2": -1.8, "HSE06": -1.79}], "agreement": {"margin": 0.03, "all methods": {"on_each_member's_sign": {"agree": 2, "disagree": 0}, "on_each_pair's_order": {"agree": 0, "disagree": 0, "too_close_to_tell": 1}}, "RPBE against r²SCAN+rVV10": {"on_each_member's_sign": {"agree": 2, "disagree": 0}, "on_each_pair's_order": {"agree": 0, "disagree": 0, "too_close_to_tell": 1}, "mean_difference": 0.62, "mean_absolute_difference_as_percent_of_the_mean_size": 30.0, "mean_absolute_difference_in_changes_between_members_as_percent_of_their_mean_size": null}, "rev-vdW-DF2 against r²SCAN+rVV10": {"on_each_member's_sign": {"agree": 2, "disagree": 0}, "on_each_pair's_order": {"agree": 0, "disagree": 0, "too_close_to_tell": 1}, "mean_difference": 0.28, "mean_absolute_difference_as_percent_of_the_mean_size": 13.6, "mean_absolute_difference_in_changes_between_members_as_percent_of_their_mean_size": null}, "HSE06 against r²SCAN+rVV10": {"on_each_member's_sign": {"agree": 2, "disagree": 0}, "on_each_pair's_order": {"agree": 0, "disagree": 0, "too_close_to_tell": 1}, "mean_difference": 0.285, "mean_absolute_difference_as_percent_of_the_mean_size": 13.8, "mean_absolute_difference_in_changes_between_members_as_percent_of_their_mean_size": null}}}, {"quantity": "the rise of the vacuum level over the slab's inside, in eV", "methods_and_checks": ["r²SCAN+rVV10, on the lowest structures that a search on learned potentials and DFT's relaxations found. A mean or a change counts from the starting surface. RPBE, rev-vdW-DF2 and HSE06 are single points on the r²SCAN+rVV10 structures and lattice, and of those only rev-vdW-DF2 has dispersion. The cell keeps the untreated lattice, so a modified layer can be strained. Energies have no zero-point, thermal or spin–orbit terms, and none is a barrier. These values haven't been checked against measurements. A rebuilt layer's shift of levels depends on the structure that its search ended in, which all the methods share. In 76 such layers a second search moved it by a mean 22% (0.24 eV) in r²SCAN+rVV10, and by up to 2 eV, with a change of sign. It moved 78 plain overlayers' shifts by a mean 4%, and seven of those by 0.05 to 0.5 eV."], "members": [{"member": "bare monoclinic HfO₂(-111), at 5.3 per nm²", "r²SCAN+rVV10": 1.58, "RPBE": 1.54, "rev-vdW-DF2": 1.49, "HSE06": 1.71}, {"member": "bare monoclinic ZrO₂(-111), at 5.3 per nm²", "r²SCAN+rVV10": 1.85, "RPBE": 1.78, "rev-vdW-DF2": 1.74, "HSE06": 1.98}], "agreement": {"margin": 0.03, "all methods": {"on_each_member's_sign": {"agree": 2, "disagree": 0}, "on_each_pair's_order": {"agree": 1, "disagree": 0}}, "RPBE against r²SCAN+rVV10": {"on_each_member's_sign": {"agree": 2, "disagree": 0}, "on_each_pair's_order": {"agree": 1, "disagree": 0}, "mean_difference": -0.055, "mean_absolute_difference_as_percent_of_the_mean_size": 3.2, "mean_absolute_difference_in_changes_between_members_as_percent_of_their_mean_size": 11.1}, "rev-vdW-DF2 against r²SCAN+rVV10": {"on_each_member's_sign": {"agree": 2, "disagree": 0}, "on_each_pair's_order": {"agree": 1, "disagree": 0}, "mean_difference": -0.1, "mean_absolute_difference_as_percent_of_the_mean_size": 5.8, "mean_absolute_difference_in_changes_between_members_as_percent_of_their_mean_size": 7.4}, "HSE06 against r²SCAN+rVV10": {"on_each_member's_sign": {"agree": 2, "disagree": 0}, "on_each_pair's_order": {"agree": 1, "disagree": 0}, "mean_difference": 0.13, "mean_absolute_difference_as_percent_of_the_mean_size": 7.6, "mean_absolute_difference_in_changes_between_members_as_percent_of_their_mean_size": 0.0}}}]}